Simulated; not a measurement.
{"reaction": "TiF4 + HBr → TiBrF3 + HF", "what": "Protolysis in the gas: the Br of HBr takes the place of F on Ti, and that leaves with its H.", "about": "One reaction of two uncharged molecules in the gas. The first is a precursor for atomic layer or chemical vapour deposition, a fragment of one or the product of its earlier exchanges, and the other a co-reactant, etchant, by-product or radical that it may meet. Such reactions run where doses overlap, and are only analogues of those on a surface. The reaction was listed by rule, so the same pair may react faster in another way, and its molecules may never have been made. Each is taken as a monomer, though some, such as BH3 and many of Al's, dimerise. Formulas show which atoms are joined, and no multiple bonds.", "method": {"program": "PySCF 2.15.1, in Gaussian basis sets with density fitting. Elements beyond Kr have scalar-relativistic core potentials, and lighter ones no relativity.", "search": "The learned potential OrbMol-v2 searched each molecule's shapes, conformers and spins. It sought the path from random guesses with the bonds half made, and by drawing the free molecules together, and followed each saddle down on both sides. Isomers of one complex are taken to interconvert freely.", "structures": "The lowest few forms of each molecule and the lowest path's saddles were relaxed in ωB97X-D3(BJ), in def2-TZVP with def2-SVP on C and H. So were that path's intermediates, and the reactants' complex and the deepest one where the potential binds them by over 34 kJ/mol, in one whole spin. That functional also gave the harmonic vibrations (by finite differences), the dipoles, the Mayer bond orders and the Hirshfeld charges, whose free atoms are spherical, spin-restricted Hartree–Fock ones.", "energies": "Single points on those structures in def2-TZVPD, with no counterpoise correction. ωB97M-V is the main method, and each molecule has the spin that is lowest in it. Open shells are unrestricted, and so is a singlet saddle, pair's complex or molecule with a partly filled d shell, where ωB97X-D3(BJ) finds that lower. Those states were tested for stability only in that functional, from which the others start. The d⁰ molecules of Cr, Ru and Os were tested too, unless a doubt says otherwise, but are taken as open shells only where all four functionals prefer that by 8 kJ/mol or more, since exact exchange favours it. Other singlet molecules are restricted and untested. r²SCAN has no exact exchange, and usually puts barriers too low. Spin–orbit coupling is left out, but for the levels of free O, OH and halogen atoms, which are from separate first-order PBE0 runs in our DFT code.", "CCSD(T)": "On restricted Hartree–Fock orbitals with a frozen core, in def2-TZVPP, plus MP2's change on going to def2-QZVPP. It isn't extrapolated to a complete basis. Transition metals' outer s and p shells, and the d shells of Ga to Br and In to I, are correlated in these valence bases with no counterpoise correction, which overbinds their saddles and complexes (by up to 26 kJ/mol, or 39%, in a few tests in MP2).", "thermal_terms": "Ideal gases at 1 bar, of rigid rotors with unscaled harmonic vibrations, each in one conformer. The entropy of modes under about 100 cm⁻¹ is damped by Grimme's formula. All the methods share these terms.", "rates": "Transition-state theory from the free reactants over each saddle, with Eckart's tunnelling. That is in series with their meeting, as hard spheres 5 Å across, and with the products' parting, by detailed balance with such a meeting (or for a single product, with its falling apart at kT/h). They're forward rates, in the limit of high pressure, with any complex in a steady state. An error of 10 kJ/mol changes one eightfold at 300 °C. The shared entropies' error can be tenfold too, and isn't in the spread."}, "known_errors": ["Against measurements on small molecules, ωB97M-V missed three of our five marks. Its reaction enthalpies are off by 7 kJ/mol on average (8%) in 27 cases with no transition metal, which passed, and by 20 (24%) in 14 with one, which missed. Its 16 rates of abstraction are off threefold on average, which passed. Its 12 other rates are off twentyfold, and their changes between like cases by 106%, which missed. The worst are its only two of transition metals: Ti(NMe2)4 with NH3 is ten million times too slow, for no known reason, and Fe(CO)4 with H2, which changes spin, 20,000 times too fast. Its 20 activation energies are off by 7 kJ/mol (42%), which missed. In that order CCSD(T), which lacks that Ti case, is off by 6%, 16%, elevenfold, eightfold and 21%. Four more cases have no calculated rate. Nearly all the rates are of silanes and germanes, and none is of Mo, W, Ru, Rh or Ir, nor of an exchange between centres, a silylation, an addition to an oxo or a transfer of O.", "In 47 random cases with a rate, most of them small, a separate search from other random starts gave one over ten times higher in 1 (2%), by 300,000 times, and over ten times lower in 2.", "DFT refines only the potential's lowest saddle for a stage, unless that fails. "], "molecules": {"TiF4": {"spin": "singlet", "reacting_bonds": ["Ti–F 1.74 Å, order 0.98"], "dipole_D": 0.0, "symmetry_number": 12}, "HBr": {"spin": "singlet", "reacting_bonds": ["H–Br 1.42 Å, order 0.99"], "dipole_D": 0.95, "symmetry_number": 1}, "TiBrF3": {"spin": "singlet", "reacting_bonds": ["Ti–Br 2.32 Å, order 1.12"], "dipole_D": 0.23, "symmetry_number": 3}, "HF": {"spin": "singlet", "reacting_bonds": ["H–F 0.93 Å, order 0.97"], "dipole_D": 1.9, "symmetry_number": 1}}, "reaction_enthalpy_at_298_K_kJ_mol": {"ωB97M-V": 33.6, "PW6B95-D3(BJ)": 26.7, "PBE0-D3(BJ)": 25.3, "r²SCAN-D4": 30.2, "CCSD(T)": 23.4, "range": "10.2 kJ/mol, 37% of their mean size", "signs": "agree"}, "of_which_zero_point_kJ_mol": 5.1, "reaction_entropy_at_298_K_J_mol_K": 8.9, "ωB97M-V_reaction_free_energy_at_1_bar_kJ_mol": {"100 °C": 30.4, "200 °C": 29.5, "300 °C": 28.6, "400 °C": 27.8}, "paths": [{"whole_spin": "singlet", "tries": 192, "path": "The lowest found. A lower one may exist.", "stages": [{"saddle_between": "the reactants' complex and the products' complex, by descents in DFT", "imaginary_mode_cm-1": "584i", "enthalpy_over_the_free_reactants_at_298_K_kJ_mol": {"ωB97M-V": 53.2, "PW6B95-D3(BJ)": 52.1, "PBE0-D3(BJ)": 44.0, "r²SCAN-D4": 35.4, "CCSD(T)": 48.4, "range": "17.8 kJ/mol, 38% of their mean size", "signs": "agree"}, "of_which_zero_point_kJ_mol": 0.4, "entropy_at_298_K_J_mol_K": -129.5, "parting": ["Ti–F 1.96 Å, order 0.52", "H–Br 1.64 Å, order 0.54"], "forming": ["Ti–Br 2.69 Å, order 0.56", "H–F 1.20 Å, order 0.38"], "charge_on_the_first_reactants_atoms_e": -0.04, "structure_Å": "Ti 0.00 0.00 0.00; F 0.79 -0.99 -1.19; F -0.54 -1.19 1.14; F -1.18 0.66 -1.42; F 1.34 0.90 0.63; Br -1.72 1.83 0.97; H -1.71 1.37 -0.61"}]}], "rates": {"°C": [100, 200, 300, 400], "log10_rate_constant_cm3_per_molecule_and_s": {"ωB97M-V": [-20.6, -18.9, -17.8, -17.0], "PW6B95-D3(BJ)": [-20.4, -18.8, -17.7, -16.9], "PBE0-D3(BJ)": [-19.3, -17.9, -16.9, -16.2], "r²SCAN-D4": [-18.1, -16.9, -16.1, -15.6], "CCSD(T)": [-19.9, -18.4, -17.3, -16.6], "range": [2.5, 2.0, 1.7, 1.4]}, "ωB97M-V_log10_chance_per_collision": [-11.1, -9.4, -8.4, -7.6], "ωB97M-V_limited_at_300_°C_by": "a saddle", "ωB97M-V_tunnelling_factor_at_the_highest_saddle": [1.3, 1.2, 1.1, 1.1]}, "run_times": ["search over shapes, conformers and spins, with the learned potential OrbMol-v2, 4 runs (2 to 5 atoms): 12 to 20 s each on 4 vCPUs (AMD EPYC, Intel Xeon).", "ωB97X-D3(BJ) relaxations and vibrations, and single points in four functionals, in PySCF, 2 runs (5 atoms): 105 to 290 s each on 8 vCPUs (AMD EPYC).", "ωB97X-D3(BJ) relaxations and vibrations, and single points in four functionals, in PySCF, 2 runs (2 atoms): 10 s each on 4 vCPUs (AMD EPYC).", "search for a reaction's path, with the learned potential OrbMol-v2, 2 runs (7 atoms): 110 to 123 s each on 16 vCPUs (AMD EPYC, Intel Xeon).", "ωB97X-D3(BJ) saddle search and vibrations, and single points in four functionals, in PySCF (7 atoms): 1,142 s on 8 vCPUs (AMD EPYC).", "CCSD(T) in a triple-zeta basis, and MP2 in that and a quadruple-zeta one, in PySCF (7 atoms): 614 s on 16 vCPUs (Intel Xeon).", "CCSD(T) in a triple-zeta basis, and MP2 in that and a quadruple-zeta one, in PySCF, 2 runs (5 atoms): 162 to 531 s each on 8 vCPUs (AMD EPYC).", "CCSD(T) in a triple-zeta basis, and MP2 in that and a quadruple-zeta one, in PySCF, 2 runs (2 atoms): 4 to 6 s each on 4 vCPUs (AMD EPYC)."]}